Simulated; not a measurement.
{"property": "segregation of a dopant, solute or vacancy to a planar fault", "host": "CdTe", "host_structure": "zinc-blende", "fault": "intrinsic stacking fault on (1 1 1)", "guest": "Br on a site of Te, at a charge of +1", "series": ["Guests on sites of Te at the intrinsic stacking fault on (1 1 1) in zinc-blende CdTe"], "definition": "A segregation energy is that of the cell with the guest at a site, less that with it at the reference, 8.1 Å from the fault's middle. A negative one means that the fault binds the guest. The cell has a uniform background of opposite charge, and no free carriers. The record is for this charge alone, which needn't be the stable one. The fault is polar: in r²SCAN an electron's potential energy steps by +0.015 eV across it, as the height rises towards the cation face. So a positive guest lies 0.015 eV higher anywhere below the fault, until free carriers screen the step. Its energies are shifted to count from the crystal on the other side, with the repeated cell's own field taken out. Every method takes r²SCAN's step, so they agree more than they otherwise would.", "method": "r²SCAN, with plane waves and PAW, in a fixed periodic cell of 120 sites, in which the faults lie 19 Å apart and the guest 16.1 Å from its images. The learned potential PET-MAD, which knows no charge, relaxed 20 starts, with the guest or its neighbours pushed off each site. r²SCAN relaxed every atom, from each ideal site, shaken and without symmetry. The plane waves faded out smoothly about a cutoff of 390 eV, with Gaussian smearing of 0.01 eV, and energies are taken to zero width. The k-mesh was 2×2×1, shifted off Γ. The DFT code's search for lower electronic states ran on each final structure, and included magnetic ones. HSE06 and PBEsol repeated the main sites as single points on r²SCAN's structures, at 300 and 300 eV. The structures were scaled by 0.990 for PBEsol, which brings the pure host to that functional's own volume. There is no spin–orbit coupling, and no vibration or temperature. Neighbours are listed out to 3.46 Å, or to 1.22 times the nearest one's distance if that is more.", "known_errors": "No segregation energy has been checked against a measurement. Wider or longer cells moved ten guests' energies by 0.003 eV (3%) on average, and at most by 0.019. A search with about three times the starts, and harder shakes, changed one of 32 cases drawn at random by over 0.01 eV: an interstitial H, by 0.08. None of those guests had a lone pair.", "segregation_energy_on_the_site_nearest_the_fault's_middle_eV": {"r2SCAN": -0.006, "HSE06": -0.004, "PBEsol": -0.007}, "agreement": "Every method is within 0.01 of zero.", "lowest_site_near_the_fault": {"height_ang": 3.32, "segregation_energy_eV": {"r2SCAN": -0.009, "HSE06": -0.009, "PBEsol": -0.01}}, "sites": [{"height_ang": -0.48, "segregation_energy_eV": {"r2SCAN": -0.006, "HSE06": -0.004, "PBEsol": -0.007}, "r2SCAN": {"without_the_guest": {"stacking": "hexagonal", "neighbours_ang": "4 Cd at 2.842", "bader_charge_e": -0.63}, "neighbours_ang": "3 Cd at 2.990, 1 Cd at 2.997", "move_off_the_site_ang": 0.01, "bader_charge_e": -0.62, "gap_on_a_mesh_that_misses_the_band_edges_eV": 2.08}}, {"height_ang": 3.32, "segregation_energy_eV": {"r2SCAN": -0.009, "HSE06": -0.009, "PBEsol": -0.01}, "r2SCAN": {"without_the_guest": {"stacking": "hexagonal", "neighbours_ang": "4 Cd at 2.841", "bader_charge_e": -0.62}, "neighbours_ang": "2 Cd at 2.988, 2 Cd at 2.994", "move_off_the_site_ang": 0.0, "bader_charge_e": -0.62, "gap_on_a_mesh_that_misses_the_band_edges_eV": 2.07}}, {"height_ang": -4.27, "segregation_energy_eV": {"r2SCAN": 0.013}, "r2SCAN": {"without_the_guest": {"stacking": "cubic", "neighbours_ang": "4 Cd at 2.841", "bader_charge_e": -0.62}, "neighbours_ang": "3 Cd at 2.992, 1 Cd at 2.997", "move_off_the_site_ang": 0.01, "bader_charge_e": -0.62, "gap_on_a_mesh_that_misses_the_band_edges_eV": 2.03}}, {"height_ang": 7.11, "segregation_energy_eV": {"r2SCAN": 0.001}, "r2SCAN": {"without_the_guest": {"stacking": "cubic", "neighbours_ang": "4 Cd at 2.839", "bader_charge_e": -0.62}, "neighbours_ang": "1 Cd at 2.984, 3 Cd at 2.995", "move_off_the_site_ang": 0.0, "bader_charge_e": -0.62, "gap_on_a_mesh_that_misses_the_band_edges_eV": 2.02}}, {"height_ang": -8.06, "role": "the reference", "stands_at_eV": 0.015, "r2SCAN": {"without_the_guest": {"stacking": "cubic", "neighbours_ang": "4 Cd at 2.839", "bader_charge_e": -0.62}, "neighbours_ang": "1 Cd at 2.984, 2 Cd at 2.990, 1 Cd at 2.998", "move_off_the_site_ang": 0.0, "bader_charge_e": -0.62, "gap_on_a_mesh_that_misses_the_band_edges_eV": 2.0}}], "clean_fault_r2SCAN": {"energy_mJ_per_m2": 9.3, "expansion_along_the_normal_ang": 0.017, "volume_for_each_site_ang3": 35.28}, "perfect_crystal_r2SCAN": {"space_group": "F-43m (216)", "unstrained_cell_to_which_the_indices_refer": {"a_ang": 6.558, "b_ang": 6.558, "c_ang": 6.558, "alpha": 90.0, "beta": 90.0, "gamma": 90.0}, "bulk_modulus_at_fixed_shape_and_sites_GPa": 40, "unstrained_gap_eV": 1.17}, "structures_r2SCAN": {"about": "The atoms are those nearest the guest, in Å from it, with z along the fault's normal.", "cell_ang": [[13.911, -8.031, 0.0], [0.0, 16.063, 0.0], [0.0, 0.0, 18.946]], "at_a_height_of_-0.48_ang": ["Br 0.000 0.000 0.000", "Cd 0.000 -2.821 0.988", "Cd -2.444 1.411 0.988", "Cd 2.445 1.412 0.989", "Cd 0.000 0.000 -2.997", "Te 2.283 4.022 -0.023", "Te 2.341 -3.988 -0.023", "Te -2.283 4.021 -0.023", "Te 4.624 -0.034 -0.024", "Te -2.341 -3.988 -0.023", "Te -4.625 -0.034 -0.023", "Te 2.333 1.347 -3.765", "Te 0.000 -2.694 -3.765", "Te -2.333 1.347 -3.765", "Te 2.304 1.330 3.791", "Te 0.000 -2.662 3.790", "Te -2.305 1.331 3.790", "Cd -0.001 -0.001 4.771"], "at_the_reference": ["Br 0.000 0.000 0.000", "Cd -2.438 -1.406 0.993", "Cd 0.000 0.001 -2.989", "Cd -0.001 2.821 0.994", "Cd 2.448 -1.414 0.998", "Te -2.290 -1.323 3.788", "Te 0.001 2.645 3.789", "Te 2.332 1.346 -3.760", "Te -2.291 -4.017 -0.019", "Te 2.292 -1.323 3.791", "Te 0.001 -2.692 -3.760", "Te 2.334 3.993 -0.020", "Te -4.625 0.025 -0.020", "Te -2.331 1.346 -3.760", "Te 4.626 0.025 -0.021", "Te 2.292 -4.020 -0.021", "Te -2.334 3.994 -0.021"]}, "run_times": ["r²SCAN relaxation of the perfect crystal, in the DFT code (2 atoms): 9 s on 8 vCPUs (AMD EPYC).", "r²SCAN relaxation of a fault, with single points of it and of the perfect crystal, in the DFT code, 2 runs (10 to 28 atoms): 30 to 155 s each on 16 vCPUs (AMD EPYC).", "a search of a guest's sites and forms on the learned potential PET-MAD (120 atoms): 54 s on 16 vCPUs (AMD EPYC).", "r²SCAN runs of the wide cell without a guest, in the DFT code, 2 runs (120 atoms): 52 to 125 s each on 16 vCPUs (AMD EPYC, AMD EPYC 9755).", "r²SCAN relaxation and single point of a guest at one site, in the DFT code, 5 runs (120 atoms): 314 to 575 s each on 16 vCPUs (AMD EPYC, Intel Xeon).", "HSE06 single points on r²SCAN's structures, in the DFT code (120 atoms): 62 s on one H100.", "PBEsol search for the perfect crystal's volume, in the DFT code (2 atoms): 4 s on 8 vCPUs (AMD EPYC).", "PBEsol single points on r²SCAN's structures, in the DFT code, 3 runs (120 atoms): 120 to 162 s each on 16 vCPUs (Intel Xeon 6975P-C)."]}